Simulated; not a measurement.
{"series": "Adsorption of the hydrides of Si, P, S and Cl on Mo(110), with half a layer of O in threefold hollows (2×1), beyond DFT", "what_changes": "the element", "about": "These values are gathered from the members' own records, and the series may have further members that aren't given here. A pair of members is compared in the methods that have both. The methods disagree on it if two put it in opposite orders, each by more than any stated margin, and it's otherwise too close to tell if one is within that margin. Signs are counted likewise. A percentage is null where the mean size is within the margin. Agreement between methods doesn't show that they're right.", "quantities": [{"quantity": "adsorption energy, in eV", "methods_and_checks": ["Plane-wave PAW DFT, with one adsorbate in a periodic slab's cell. A learned potential proposed the poses, r²SCAN+rVV10 relaxed the best, and the other functionals took its lowest structure, which they relaxed again on metals and left as it was elsewhere, so another form may be lower in them. Each value is for the lowest structure found in which the adsorbate stays whole, counted from the clean slab and the free adsorbate, and is negative for binding. A member that reacted in every start, or in effect in its lowest structure, is missing. Reactions weren't searched for and no barrier was calculated, so a member with no remark on a lower product may be only metastable too. Members can also differ in their cell, as each one's coverage shows, and unlike surfaces in their slab's thickness and in how fully they're ended. The methods beyond DFT are single points on r²SCAN+rVV10's structures. The RPA takes the whole slab and PBEsol's orbitals, and rSE adds renormalised single excitations. A CCSD(T)-corrected value is RPA+rSE's on the slab, or failing that r²SCAN+rVV10's, plus CCSD(T)'s difference from it on a capped cluster."], "members": [{"member": "SiH4", "note": "0.9 per nm²; H bonded to the surface's Mo at 1.98 Å; the search also met a lower product of a reaction, at -1.34 eV in r²SCAN+rVV10; in r²SCAN+rVV10 its class is unchecked against measurements; in RPA its class is unchecked against measurements", "RPA": -0.28, "r²SCAN+rVV10": -0.43, "rev-vdW-DF2": -0.38, "vdW-DF2": -0.25, "RPBE": -0.02}, {"member": "H2S", "note": "0.9 per nm²; S bonded to the surface's Mo at 2.63 Å; the search also met a lower product of a reaction, at -1.94 eV in r²SCAN+rVV10; in r²SCAN+rVV10 its class is unchecked against measurements; in RPA its class is unchecked against measurements", "RPA": -0.65, "r²SCAN+rVV10": -0.8, "rev-vdW-DF2": -0.74, "vdW-DF2": -0.49, "RPBE": -0.16}, {"member": "HCl", "note": "0.9 per nm²; Cl partly bonded to the surface's Mo at 2.98 Å, hydrogen-bonded; the search also met a lower product of a reaction, at -2.14 eV in r²SCAN+rVV10; in r²SCAN+rVV10 its class is unchecked against measurements; in RPA its class is unchecked against measurements", "RPA": -0.25, "r²SCAN+rVV10": -0.42, "rev-vdW-DF2": -0.35, "vdW-DF2": -0.28}], "agreement": {"margin": 0.05, "all methods": {"on_each_member's_sign": {"agree": 2, "disagree": 0, "too_close_to_tell": 1}, "on_each_pair's_order": {"agree": 2, "disagree": 0, "too_close_to_tell": 1}}, "r²SCAN+rVV10 against RPA": {"on_each_member's_sign": {"agree": 3, "disagree": 0}, "on_each_pair's_order": {"agree": 2, "disagree": 0, "too_close_to_tell": 1}, "mean_difference": -0.157, "mean_absolute_difference_as_percent_of_the_mean_size": 39.8, "mean_absolute_difference_in_changes_between_members_as_percent_of_their_mean_size": 5.0}, "rev-vdW-DF2 against RPA": {"on_each_member's_sign": {"agree": 3, "disagree": 0}, "on_each_pair's_order": {"agree": 2, "disagree": 0, "too_close_to_tell": 1}, "mean_difference": -0.0967, "mean_absolute_difference_as_percent_of_the_mean_size": 24.6, "mean_absolute_difference_in_changes_between_members_as_percent_of_their_mean_size": 2.5}, "vdW-DF2 against RPA": {"on_each_member's_sign": {"agree": 3, "disagree": 0}, "on_each_pair's_order": {"agree": 2, "disagree": 0, "too_close_to_tell": 1}, "mean_difference": 0.0533, "mean_absolute_difference_as_percent_of_the_mean_size": 18.6, "mean_absolute_difference_in_changes_between_members_as_percent_of_their_mean_size": 47.5}, "RPBE against RPA": {"on_each_member's_sign": {"agree": 1, "disagree": 0, "too_close_to_tell": 1}, "on_each_pair's_order": {"agree": 1, "disagree": 0}, "mean_difference": 0.375, "mean_absolute_difference_as_percent_of_the_mean_size": 80.6, "mean_absolute_difference_in_changes_between_members_as_percent_of_their_mean_size": 62.2}}}]}